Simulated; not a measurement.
{"film": "amorphous In–Ga–Sn–Zn oxide (In:Ga:Sn:Zn = 2:1:1:2)", "defect": "an oxygen vacancy", "series": "Oxygen vacancies in amorphous In–Ga–Sn–Zn oxide (In:Ga:Sn:Zn = 2:1:1:2), from site to site", "method": "Plane-wave PAW DFT in our DFT code, at the one k-point (¼, ¼, ¼) and at the film's own fixed lattice. r²SCAN found the structures, with the middle of a smooth cutoff at 330 eV in the searches and then at 540 eV. HSE06, DD-PBE0 and HISS are single points at those structures, at 510 eV. DD-PBE0 has 1/ε∞ = 0.259 of exact exchange, by the film's calculated ε∞, and HISS is a double range-separated hybrid. An even number of electrons was relaxed without spin, and then tested for a lower magnetic state in r²SCAN, but in the hybrids only at saddles with a narrow gap. \"HSE06, relaxed\" is no single point, but has each structure converged again in HSE06. At each charge DFT relaxed starting structures about the site, and for a full shell that stayed there a learned potential proposed more. The lowest form at the site was taken, which needn't be the lowest in the cell. Where hops were searched, it then settled, step by step, into any lower minimum that it reaches with its electrons kept, either over less than 0.2 eV or, if that minimum is no hop away, by a way no higher than its lowest hop. Values are for the settled form unless they say otherwise. A vacancy lies at that O site of the perfect film which is left over when all O are matched to those by the least movement, so it can move while trapped electrons stay on some of the same metals. An ionised one often settles at another site, and its main level then includes that move. Annealing, which wasn't done, would let an ionised one find lower sites and the glass close up further about it, and so raise its levels. Where no other start held two electrons, some moved metals or an O by 1 to 3 Å to make room for them, and how fast such a form arises is unknown. A hop moves an O or H by over 1.5 Å to another site, or changes what an H is bonded to. It keeps any trapped electrons at every minimum and saddle on its way, and in r²SCAN has a barrier back of at least 0.15 eV. Its barrier is r²SCAN's highest saddle over the start, with no zero-point energy or correction for images. Where it has several, those within 0.1 eV of that one were tested too, and some lower ones, as where its prefactor is large. Its rate adds the waiting time over any of them that lengthens the wait by a quarter or more in some method. An untested one may still be the slowest. A rate is along that one way, and counts no time in any minimum but the start. A hop's end may fall further. A single hop may be undone, so these aren't the activation energies of diffusion. Climbing-image nudged elastic bands (NEBs) ran towards the likeliest neighbouring minima. A saddle was sought at each hump, and any that converged was relaxed down both sides, until saddles, or NEBs with no hump, joined the two ends, or a few rounds had run. The lowest hops found are given, with each sort of end in turn. Rates are from harmonic transition-state theory with quantum modes and no thermal expansion, times Skodje and Truhlar's tunnelling factor for a parabolic barrier. A prefactor is one saddle's rate divided by exp(−barrier/kT), so it includes the zero-point energy, which the barrier leaves out. Every method's rate has r²SCAN's prefactor, in which any other mode within 15 cm⁻¹ of zero counts as 15. The modes are the whole cell's, at the lower cutoff. Structures and charges are r²SCAN's. A metal counts as bonded to O and to H within 2.65 and 2.45 Å for In, 2.35 and 2.2 Å for Ga, 2.6 and 2.35 Å for Sn and 2.5 and 2.25 Å for Zn. A bond to O is broken or made if it passes that by 0.15 Å on both sides. Coordinates are in Å from the O, the vacant site, the H or the middle of two H.", "film's_making": "The film is modelled by 6 cubic and periodic cells of 145 atoms, with no surface and no hydrogen of their own. They're fully oxidised (In at +3, Ga at +3, Sn at +4, Zn at +2), so no cation dopes them, and they have no carriers. A learned potential cooled each from a melt, at 30 K/ps from 1,900 to 700 K, at no pressure. Its cations began mixed at random, and cells so small can't show whether they would separate. 1 more of this film's cells was dropped for beginning to crystallise. r²SCAN relaxed the cells to zero pressure, though a cube keeps a shear stress, mostly of 1 to 2 GPa, and aged them: it put a vacancy (neutral, and +2) or a proton at each O, or a hydride beside each metal atom, relaxed, undid that and relaxed again, and kept forms that were over 0.04 eV lower with no O–O or metal–metal bond. A wider search can still find lower ones. A sputtered or ALD film isn't made so, and its structure may differ.", "known_errors": "A random sample of defects was repeated, across some tens of amorphous oxides of In or Sn with various other cations. At the same structures, 55 r²SCAN barriers differed in VASP by 0.04 eV (root mean square; 5% of their mean). Against the RPA at the same structures, 227 barriers differed by 14% of their mean in r²SCAN, 8% in HSE06, 7% in DD-PBE0 and 18% in HISS (root mean squares). On average r²SCAN's were 7% lower, and HISS's 7% higher. The following tests are of the same methods in amorphous In–Ga–Zn oxides, and not in this film. At 34 sites r²SCAN's search was repeated with twice the effort and another seed. Of their 50 lowest barriers, 37 stayed within 0.05 eV. The rest moved by a median of 24%, and three several-fold, mostly as the defect began in another form. At the full cutoff and with opposite finite differences, 12 hops' r²SCAN prefactors moved by 0.08 of a decade (root mean square; 20%), but the harmonic approximation itself wasn't tested. Converged again in cells eight times as large, in r²SCAN at the lower cutoff, 61 barriers moved by 0.10 eV (root mean square; 12% of their mean), and most where the defect rearranges the film widely. Nine more had saddles whose filled level lay over r²SCAN's conduction edge or within 0.3 eV of it, and at least four of those ionised. Even with their electrons kept at the defect, the nine fell by 25% on average (17% in HSE06 at those structures), and two by over 75%. ", "lab_check": "Nothing that this method gives for defects in this film has been checked against measurements. Against six measured amorphous oxides with Sn or Mg, HSE06's gaps were on average 31% too narrow, and HISS's and DD-PBE0's 12 and 15% off (root mean squares). What follows is of the same method in oxides of In, Ga and Zn alone. We found no measured barrier or rate that is known to be this defect's, so these values are unchecked. Models of films' anneals and transistors' drift that were built on like calculations have missed their tests against measurements.", "cell": {"atoms": "In20 Ga10 Sn10 Zn20 O85", "side_Å": 12.06, "film's_density_g/cm³": 6.36}, "site": "cell 2, site 132 (InGaZn2), an O that was chosen at random, apart from its cell's others", "charges": [{"charge": "+2", "start": {"vacant_O_site_in_the_perfect_film": {"its_metals_(and_how_many_O_each_has)": "Ga at 1.90 Å (5 O), Zn at 2.00 Å (4 O), Zn at 2.15 Å (5 O), In at 2.33 Å (6 O)", "Bader_charge_e": -1.31, "electron's_potential_energy_over_the_mean_at_O_eV": -0.04}}, "search": "13 relaxations at neighbouring places, 16 NEBs and 17 saddles", "hops": [{"hop": "the vacancy moves", "saddles_on_the_way": 1, "film's_change": {"furthest_move": "O by 2.08 Å", "move_over_0.5_Å": "2 O, 2 Zn and 1 Ga", "bonds_broken": "1 Ga–O and 3 Zn–O", "bonds_made": "1 Ga–O, 1 Sn–O and 1 Zn–O"}, "saddle": {"its_unstable_mode_moves_most": "O", "moving_O's_metals": "Zn at 1.83 Å (4 O), In at 2.06 Å (6 O), Zn at 2.35 Å (5 O)", "atoms_within_3.5_Å_of_the_moving_O_xyz": "O 0.00 0.00 0.00; Zn 1.39 0.31 1.15; In -1.94 0.58 -0.38; Zn 0.70 0.37 -2.21; O -0.90 1.43 -2.16; O -2.21 -1.57 -1.04; O 2.92 -0.31 0.03; Zn -0.40 -2.49 1.70; O 0.91 -1.54 -2.56; O 1.14 -2.85 0.62; In 2.39 -2.07 -0.95; O 1.60 1.72 2.58", "imaginary_wavenumber_cm⁻¹": 122}, "end": {"metals_about_the_emptied_site": "InZn3"}, "end_over_the_start_eV": {"r²SCAN": -1.26, "HSE06": -1.22, "DD-PBE0": -1.22, "HISS": -1.13, "HSE06, relaxed": -1.21}, "barrier_eV": {"r²SCAN": 0.41, "HSE06": 0.34, "DD-PBE0": 0.34, "HISS": 0.34, "HSE06, relaxed": 0.33}, "barrier's_range_across_methods": {"eV": 0.07, "percent_of_their_mean": 21}, "zero-point_change_eV": 0.0, "rates": {"100 °C": {"prefactor_THz": 3.9, "log10_of_the_rate_per_second": {"r²SCAN": 7.1, "HSE06": 8.0, "DD-PBE0": 8.0, "HISS": 8.0, "HSE06, relaxed": 8.1}, "range_in_decades": 1.0}, "250 °C": {"prefactor_THz": 3.9, "log10_of_the_rate_per_second": {"r²SCAN": 8.7, "HSE06": 9.3, "DD-PBE0": 9.3, "HISS": 9.3, "HSE06, relaxed": 9.4}, "range_in_decades": 0.7}, "400 °C": {"prefactor_THz": 4.0, "log10_of_the_rate_per_second": {"r²SCAN": 9.6, "HSE06": 10.1, "DD-PBE0": 10.1, "HISS": 10.0, "HSE06, relaxed": 10.1}, "range_in_decades": 0.5}}}, {"hop": "the vacancy moves", "saddles_on_the_way": 1, "film's_change": {"furthest_move": "O by 1.91 Å", "move_over_0.5_Å": "1 O, 2 Zn and 1 Sn", "bonds_broken": "2 In–O, 1 Sn–O and 2 Zn–O", "bonds_made": "1 In–O and 3 Zn–O"}, "saddle": {"its_unstable_mode_moves_most": "O", "moving_O's_metals": "Zn at 2.09 Å (4 O), In at 2.14 Å (6 O), In at 2.24 Å (6 O), Sn at 2.58 Å (6 O)", "atoms_within_3.5_Å_of_the_moving_O_xyz": "O 0.00 0.00 0.00; Zn 1.46 -1.43 0.40; In -1.02 0.41 1.84; In 0.30 1.35 -1.77; Sn -1.19 -1.93 -1.22; O -0.02 -0.83 -2.44; O -0.12 -2.69 0.44; O 0.36 -0.99 2.76; O -1.04 2.96 -0.95; O 2.47 1.49 -1.66; O -2.84 1.25 1.21; O -0.22 2.39 2.34", "imaginary_wavenumber_cm⁻¹": 71}, "end": {"metals_about_the_emptied_site": "In3Sn"}, "end_over_the_start_eV": {"r²SCAN": 0.29, "HSE06": 0.3, "DD-PBE0": 0.31, "HISS": 0.45, "HSE06, relaxed": 0.29}, "barrier_eV": {"r²SCAN": 0.53, "HSE06": 0.55, "DD-PBE0": 0.56, "HISS": 0.71, "HSE06, relaxed": 0.54}, "barrier's_range_across_methods": {"eV": 0.18, "percent_of_their_mean": 32}, "zero-point_change_eV": -0.05, "rates": {"100 °C": {"prefactor_THz": 8.4, "log10_of_the_rate_per_second": {"r²SCAN": 5.8, "HSE06": 5.6, "DD-PBE0": 5.4, "HISS": 3.3, "HSE06, relaxed": 5.6}, "range_in_decades": 2.5}, "250 °C": {"prefactor_THz": 6.8, "log10_of_the_rate_per_second": {"r²SCAN": 7.7, "HSE06": 7.6, "DD-PBE0": 7.5, "HISS": 6.0, "HSE06, relaxed": 7.6}, "range_in_decades": 1.8}, "400 °C": {"prefactor_THz": 6.2, "log10_of_the_rate_per_second": {"r²SCAN": 8.8, "HSE06": 8.7, "DD-PBE0": 8.6, "HISS": 7.5, "HSE06, relaxed": 8.8}, "range_in_decades": 1.4}}}, {"hop": "the vacancy moves", "saddles_on_the_way": 2, "film's_change": {"furthest_move": "O by 2.56 Å", "move_over_0.5_Å": "2 O, 1 Ga and 1 Zn", "bonds_broken": "3 In–O, 1 Ga–O, 1 Sn–O and 3 Zn–O", "bonds_made": "1 Ga–O, 2 Sn–O and 2 Zn–O"}, "saddle": {"its_unstable_mode_moves_most": "O", "moving_O's_metals": "Zn at 1.97 Å (4 O), In at 2.07 Å (6 O), Zn at 2.14 Å (5 O)", "atoms_within_3.5_Å_of_the_moving_O_xyz": "O 0.00 0.00 0.00; Zn 0.81 -1.22 -1.32; In -1.93 0.75 0.10; Zn 1.48 -0.42 1.49; O 0.99 -2.17 0.64; Sn -1.06 -2.32 0.85; O 1.66 1.63 1.47; O -0.88 -2.37 -1.25; O -2.05 0.48 -2.10; O -1.10 2.76 0.61; Ga 0.80 2.92 0.36; O -2.86 -1.41 0.62; O -2.17 0.89 2.28; Zn 2.65 1.19 -1.89", "imaginary_wavenumber_cm⁻¹": 116}, "end": {"metals_about_the_emptied_site": "In2SnZn"}, "end_over_the_start_eV": {"r²SCAN": -0.27, "HSE06": -0.12, "DD-PBE0": -0.11, "HISS": 0.1, "HSE06, relaxed": -0.2}, "barrier_eV": {"r²SCAN": 0.59, "HSE06": 0.63, "DD-PBE0": 0.63, "HISS": 0.72, "HSE06, relaxed": 0.62}, "barrier's_range_across_methods": {"eV": 0.13, "percent_of_their_mean": 20}, "zero-point_change_eV": -0.02, "rates": {"100 °C": {"prefactor_THz": 5.2, "log10_of_the_rate_per_second": {"r²SCAN": 4.7, "HSE06": 4.3, "DD-PBE0": 4.2, "HISS": 3.0, "HSE06, relaxed": 4.3}, "range_in_decades": 1.7}, "250 °C": {"prefactor_THz": 5.0, "log10_of_the_rate_per_second": {"r²SCAN": 7.0, "HSE06": 6.7, "DD-PBE0": 6.6, "HISS": 5.7, "HSE06, relaxed": 6.7}, "range_in_decades": 1.2}, "400 °C": {"prefactor_THz": 4.9, "log10_of_the_rate_per_second": {"r²SCAN": 8.2, "HSE06": 8.0, "DD-PBE0": 8.0, "HISS": 7.3, "HSE06, relaxed": 8.1}, "range_in_decades": 1.0}}}]}, {"charge": "0", "start": {"vacant_O_site_in_the_perfect_film": {"its_metals_(and_how_many_O_each_has)": "Ga at 1.90 Å (5 O), Zn at 2.00 Å (4 O), Zn at 2.15 Å (5 O), In at 2.33 Å (6 O)", "Bader_charge_e": -1.31, "electron's_potential_energy_over_the_mean_at_O_eV": -0.04}, "trapped_electrons": {"of_the_highest_filled_level": "Ga with 3 O has 22% (and gains 0.76 e), Zn with 3 O has 10% (and gains 0.23 e), Zn with 4 O has 8% (and gains 0.17 e)", "closest_of_those_metals": "Ga–Zn at 2.70 Å, against 2.91 in the perfect film"}}, "search": "14 relaxations at neighbouring places, 11 NEBs and 11 saddles", "ionising": "It can give electrons to the conduction band. In r²SCAN the lowest such way found has its top 0.09 eV over the start. That is only an upper bound, and has no rate, since the band lies well over its true edge at this k-point.", "hops": "None with a converged saddle and its electrons trapped all the way was found within about 3.5 eV, which doesn't show that there is none.", "notes": ["The search went on past any minimum in which its electrons stayed on the same two metals, or in the same lone pair of a Sn, Sb or Ge, and counted that as its own site."]}], "note_on_the_runs": "A run of rough relaxations has up to four, with the time of all and the steps of the longest.", "run_times": ["rough r²SCAN relaxations of a search, in our DFT code, 8 runs (144 atoms): 74 to 678 s each on 4 vCPUs (AMD EPYC).", "rough r²SCAN bands, with their saddles and descents, in our DFT code, 27 runs (144 atoms): 473 to 4,015 s each on 4 vCPUs (AMD EPYC, Intel Xeon).", "r²SCAN saddle search and single point, in our DFT code, 4 runs (144 atoms): 182 to 365 s each on 8 vCPUs (AMD EPYC, Intel Xeon).", "single points in HSE06, DD-PBE0, HISS, with the search for lower states, in our DFT code, 6 runs (144 atoms): 35 to 37 s each on one H100.", "HSE06 saddle search and single point, in our DFT code, 3 runs (144 atoms): 25 to 27 s each on one H100.", "r²SCAN relaxation and single point, in our DFT code, 3 runs (144 atoms): 149 to 343 s each on 8 vCPUs (AMD EPYC, Intel Xeon).", "HSE06 relaxation and single point, in our DFT code, 3 runs (144 atoms): 20 to 58 s each on one H100.", "the whole cell's rough r²SCAN force constants, by finite differences, in our DFT code, 4 runs (144 atoms): 131 to 137 s each on one H100."]}